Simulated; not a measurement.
{"reaction": "HfCp2Cl2 + Si(OH)(NH2)3 → Hf(OSi(NH2)3)Cp2Cl + HCl", "site": "Si(OH)(NH2)3 stands for a silanol on nitride. The surface is silicon nitride.", "what": "Exchange. It breaks Hf–Cl and H–O, and makes Hf–O and H–Cl.", "abbreviations": {"Cp": "cyclopentadienyl, C5H5"}, "about": "In area-selective deposition, unwanted growth often starts at a few sites or flaws of the surface that should stay bare. This is one first reaction at such a site, of a precursor, a fragment of one, an inhibitor, a co-reactant or a by-product. The second reactant is a small molecule that stands for one site of a surface, and its other groups only cap the bonds that would go on into the solid. It's free in the gas, so it lacks the solid's stiffness, crowding and neighbouring sites, and a cap that bends round and binds can set a value or a trend. Each molecule is taken as a monomer, though some dimerise, as many of Al's do. The entropies and rates are those of two free molecules, so they don't give a chance of sticking to a surface. The reaction was listed by rule, so the same pair may react faster in another way, and its molecules may never have been made. A complex may be held by a cap, and needn't be the lowest. Formulas show which atoms were joined at the start, and no multiple bonds.", "method": {"program": "PySCF 2.15.1, in Gaussian basis sets with density fitting. Elements beyond Kr have scalar-relativistic core potentials, and lighter ones no relativity.", "search": "The learned potential OrbMol-v2 searched each molecule's shapes, conformers and spins. It sought the path from random guesses with the bonds half made, and by drawing the free molecules together, and followed each saddle down on both sides. Isomers of one complex are taken to interconvert freely.", "structures": "The lowest few forms of each molecule and the lowest path's saddles were relaxed in ωB97X-D3(BJ), in def2-TZVP with def2-SVP on C and H. So were that path's intermediates, and the reactants' complex and the deepest one where the potential binds them by over 34 kJ/mol, in one whole spin. That functional also gave the harmonic vibrations (by finite differences), the dipoles, the Mayer bond orders and the Hirshfeld charges, whose free atoms are spherical, spin-restricted Hartree–Fock ones.", "energies": "Single points on those structures in def2-TZVPD, with no counterpoise correction. ωB97M-V is the main method, and each molecule has the spin that is lowest in it. Open shells are unrestricted, and so is a singlet saddle, pair's complex or molecule with a partly filled d shell, where ωB97X-D3(BJ) finds that lower. Those states were tested for stability only in that functional, from which the others start. The d⁰ molecules of Cr, Ru and Os were tested too, unless a doubt says otherwise, but are taken as open shells only where all four functionals prefer that by 8 kJ/mol or more, since exact exchange favours it. Other singlet molecules are restricted and untested. r²SCAN has no exact exchange, and usually puts barriers too low. Spin–orbit coupling is left out, but for the levels of free O, OH and halogen atoms, which are from separate first-order PBE0 runs in our DFT code.", "thermal_terms": "Ideal gases at 1 bar, of rigid rotors with unscaled harmonic vibrations, each in one conformer. The entropy of modes under about 100 cm⁻¹ is damped by Grimme's formula. All the methods share these terms.", "rates": "Transition-state theory from the free reactants over each saddle, with Eckart's tunnelling. That is in series with their meeting, as hard spheres 5 Å across, and with the products' parting, by detailed balance with such a meeting (or for a single product, with its falling apart at kT/h). They're forward rates, in the limit of high pressure, with any complex in a steady state. An error of 10 kJ/mol changes one eightfold at 300 °C. The shared entropies' error can be tenfold too, and isn't in the spread."}, "known_errors": ["Against measurements on small molecules, ωB97M-V missed three of our five marks. Its reaction enthalpies are off by 7 kJ/mol on average (8%) in 27 cases with no transition metal, which passed, and by 20 (24%) in 14 with one, which missed. Its 16 rates of abstraction are off threefold on average, which passed. Its 12 other rates are off twentyfold, and their changes between like cases by 106%, which missed. The worst are its only two of transition metals: Ti(NMe2)4 with NH3 is ten million times too slow, for no known reason, and Fe(CO)4 with H2, which changes spin, 20,000 times too fast. Its 20 activation energies are off by 7 kJ/mol (42%), which missed. In that order CCSD(T), which lacks that Ti case, is off by 6%, 16%, elevenfold, eightfold and 21%. Four more cases have no calculated rate. Nearly all the rates are of silanes and germanes, and none is of Mo, W, Ru, Rh or Ir, nor of an exchange between centres, a silylation, an addition to an oxo or a transfer of O.", "In 47 random cases with a rate, most of them small, a separate search from other random starts gave one over ten times higher in 1 (2%), by 300,000 times, and over ten times lower in 2.", "DFT refines only the potential's lowest saddle for a stage, unless that fails. ", "No site's model was checked against a measurement on a surface. So a small difference between two sites may be chance."], "molecules": {"HfCp2Cl2": {"spin": "singlet", "reacting_bonds": ["Hf–Cl 2.41 Å, order 1.03"], "charges_e": ["Hf +0.51"], "dipole_D": 4.73, "symmetry_number": 2}, "Si(OH)(NH2)3": {"spin": "singlet", "reacting_bonds": ["H–O 0.96 Å, order 0.94"], "dipole_D": 1.44, "symmetry_number": 1}, "Hf(OSi(NH2)3)Cp2Cl": {"spin": "singlet", "reacting_bonds": ["Hf–O 1.95 Å, order 1.01"], "charges_e": ["Hf +0.59"], "dipole_D": 2.54, "symmetry_number": 1}, "HCl": {"spin": "singlet", "reacting_bonds": ["H–Cl 1.28 Å, order 0.99"], "dipole_D": 1.26, "symmetry_number": 1}}, "reaction_enthalpy_at_298_K_kJ_mol": {"ωB97M-V": 5.6, "PW6B95-D3(BJ)": 8.5, "PBE0-D3(BJ)": 11.6, "r²SCAN-D4": 7.5, "range": "6.0 kJ/mol, 72% of their mean size", "signs": "agree"}, "of_which_zero_point_kJ_mol": -10.5, "reaction_entropy_at_298_K_J_mol_K": -44.7, "ωB97M-V_reaction_free_energy_at_1_bar_kJ_mol": {"100 °C": 23.1, "200 °C": 28.7, "300 °C": 34.5, "400 °C": 40.3}, "paths": [{"whole_spin": "singlet", "tries": 224, "path": "The lowest found. A lower one may exist.", "stages": [{"imaginary_mode_cm-1": "79i", "enthalpy_over_the_free_reactants_at_298_K_kJ_mol": {"ωB97M-V": -8.7, "PW6B95-D3(BJ)": -6.7, "PBE0-D3(BJ)": -7.2, "r²SCAN-D4": -7.6, "range": "2.0 kJ/mol, of values near zero", "signs": "agree"}, "of_which_zero_point_kJ_mol": -2.6, "entropy_at_298_K_J_mol_K": -196.7, "parting": ["Hf–Cl 3.38 Å, order 0.36", "H–O 1.06 Å, order 0.62"], "forming": ["Hf–O 2.12 Å, order 0.58", "H–Cl 1.73 Å, order 0.36"], "charge_on_the_first_reactants_atoms_e": -0.06, "structure_Å": "Hf 0.00 0.00 0.00; C -1.33 1.04 -1.80; H -2.37 0.74 -1.89; C -0.85 2.12 -1.00; H -1.47 2.73 -0.35; C 0.56 2.16 -1.12; H 1.23 2.84 -0.59; C 0.95 1.14 -2.03; H 1.98 0.91 -2.31; C -0.21 0.46 -2.45; H -0.23 -0.37 -3.16; C -1.16 -1.81 1.25; H -1.66 -1.52 2.17; C 0.19 -2.23 1.12; H 0.90 -2.31 1.93; C 0.45 -2.44 -0.26; H 1.41 -2.75 -0.69; C -0.74 -2.18 -0.98; H -0.88 -2.28 -2.05; C -1.73 -1.76 -0.05; H -2.75 -1.45 -0.27; Cl -2.95 1.02 1.31; Cl 2.39 0.00 0.51; N -0.67 1.81 4.33; H -0.52 2.49 5.07; H -1.63 1.56 4.20; Si 0.57 1.35 3.27; N 1.31 -0.13 3.70; H 1.38 -0.36 4.67; H 2.09 -0.48 3.16; N 1.71 2.60 3.13; H 1.44 3.51 2.78; H 2.67 2.37 2.89; O -0.24 1.08 1.81; H -1.30 1.19 1.81"}], "lowest_complexes_found": [{"what": "the reactants' complex", "enthalpy_over_the_free_reactants_at_298_K_kJ_mol": {"ωB97M-V": -35.7, "PW6B95-D3(BJ)": -35.7, "PBE0-D3(BJ)": -36.3, "r²SCAN-D4": -33.2, "range": "3.1 kJ/mol, 9% of their mean size", "signs": "agree"}, "entropy_at_298_K_J_mol_K": -182.0, "parting": ["Hf–Cl 2.43 Å, order 0.93", "H–O 0.97 Å, order 0.88"], "forming": ["Hf–O 4.13 Å, order 0.03", "H–Cl 2.30 Å, order 0.09"], "charge_on_the_first_reactants_atoms_e": 0.01}]}], "rates": {"°C": [100, 200, 300, 400], "log10_rate_constant_cm3_per_molecule_and_s": {"ωB97M-V": [-15.6, -15.8, -16.0, -16.0], "PW6B95-D3(BJ)": [-15.9, -16.0, -16.1, -16.2], "PBE0-D3(BJ)": [-15.8, -16.0, -16.1, -16.2], "r²SCAN-D4": [-15.8, -16.0, -16.1, -16.1], "range": [0.3, 0.2, 0.1, 0.2]}, "ωB97M-V_log10_chance_per_collision": [-6.0, -6.3, -6.5, -6.6], "ωB97M-V_limited_at_300_°C_by": "a saddle", "ωB97M-V_tunnelling_factor_at_the_highest_saddle": [1.0, 1.0, 1.0, 1.0]}, "doubts": ["Some of these results are doubtful; see the notes after them."], "notes_on_the_results": {"doubts": ["Its highest saddle lies below the free reactants in electronic energy, where transition-state theory overstates the rate. No barrier was sought on the way into the complex before it."]}, "run_times": ["search over shapes, conformers and spins, with the learned potential OrbMol-v2, 3 runs (2 to 23 atoms): 10 to 182 s each on 4 vCPUs (AMD EPYC, Intel Xeon).", "ωB97X-D3(BJ) relaxations and vibrations, and single points in four functionals, in PySCF (23 atoms): 2,091 s on 16 vCPUs (AMD EPYC).", "ωB97X-D3(BJ) relaxations and vibrations, and single points in four functionals, in PySCF (12 atoms): 212 s on 8 vCPUs (AMD EPYC).", "search over shapes, conformers and spins, with the learned potential OrbMol-v2 (33 atoms): 342 s on 16 vCPUs (AMD EPYC).", "ωB97X-D3(BJ) relaxations and vibrations, and single points in four functionals, in PySCF (33 atoms): 5,084 s on 32 vCPUs (AMD EPYC).", "ωB97X-D3(BJ) relaxations and vibrations, and single points in four functionals, in PySCF (2 atoms): 8 s on 4 vCPUs (AMD EPYC).", "search for a reaction's path, with the learned potential OrbMol-v2, 2 runs (35 atoms): 2,494 to 2,603 s each on 16 vCPUs (AMD EPYC).", "ωB97X-D3(BJ) saddle search and vibrations, and single points in four functionals, in PySCF (35 atoms): 7,795 s on 32 vCPUs (AMD EPYC).", "ωB97X-D3(BJ) relaxation of a complex, its vibrations, and single points in four functionals, in PySCF (35 atoms): 7,317 s on 32 vCPUs (AMD EPYC)."]}